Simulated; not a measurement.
{"property": "how strain changes a point defect's energies", "host": "monoclinic HfO2", "formula": "HfO2", "defect": "Ba on a site of Hf paired with N on a site of O", "symbol": "Ba_Hf–N_O", "method": "Plane-wave PAW DFT, in a supercell of 144 sites with one k-point away from Γ, Gaussian smearing of 0.01 eV and no symmetry, at 0 K and without vibrations, dispersion or spin–orbit coupling. Each charge starts from its own lowest site, structure and spin, which a search of many sites, rebonded shapes and random moves had found in r²SCAN and HSE06, without strain and with an older build. HSE06 relaxed the atoms to 0.005 eV/Å without strain, and to 0.01 at each strain of the series. DD-r²SCAN and r²SCAN each moved the atoms again, without strain. Each method has its own lattice and elastic constants, and its cutoff's middle is 510 eV in HSE06, 570 eV in DD-r²SCAN and 570 eV in r²SCAN. DD-r²SCAN is a dielectric-dependent global hybrid on r²SCAN, whose 22.0% of exact exchange is the inverse of r²SCAN's optical permittivity. Each relaxed cell was searched for lower electronic states, with an open shell's net spin held. A strained one starts from the unstrained structure and magnetic order, so another form may come lower under strain. Dipoles come from the stress less the perfect supercell's, averaged over the defect's own symmetry. Charged formation energies have Kumagai and Oba's correction, with r²SCAN's static permittivity and its slope in the strain. Their dipoles take the band edge's own slope, in place of the program's estimated offset.", "known_error": "Against measurements, and as a share of their mean size, HSE06 missed the volumes of 12 dopants in Si, Ge, GaAs and diamond by 20% on average, the pressure shifts of 16 levels in Si, Ge, GaAs and InP by 19%, and the traceless dipoles of 6 defects in Si and diamond by 26%, with every clear sign right. Most of those levels' shifts are largely the band's own. No other host was checked, and so no oxide or nitride.", "definitions": "Strain and stress are positive in tension. The conventional cell's a lies along x and its b in the plane of x and y, and tensors are listed as xx, yy, zz, yz, xz and xy. The elastic dipole is minus the formation energy's slope in the strain, with the atoms' chemical potentials fixed. The relaxation volume is that energy's slope in the pressure, where 1 Å³ is 6.24 meV/GPa. It's the crystal's change of volume at a fixed number of sites. An atom's listed neighbours are only its nearest, and may leave out bonds that are over about a tenth longer. A charged defect's values depend on where its electrons go, and have the Fermi level tied to the valence band's top unless they name the conduction band. Where a strain splits either edge, dipoles and slopes take its mean, while the series takes the highest valence state and the lowest conduction one. Under biaxial strain the crystal is a film on the named plane with a free face, and under uniaxial stress a bar along the named direction with free sides, both by linear elasticity. The values hold only for the printed form and its copies under the host's symmetry. Any form on an unlike site or along an unlike bond wasn't strained, though it can lie close in energy and have slopes of the other sign.", "notes": ["By the search it can also take the charge -3 and +4, at which it wasn't strained.", "All the methods share a supercell and k-point that needn't have the host's symmetry. Where an unpaired electron has nearly equal orbitals to choose from, that can pick one or turn the dipole."], "host_crystal": {"space_group": "P2_1/c", "a_b_c_Å": {"HSE06": [5.127, 5.174, 5.302], "DD-r²SCAN": [5.102, 5.164, 5.274], "r²SCAN": [5.113, 5.182, 5.295]}, "β_in_HSE06_degrees": 99.6, "volume_per_atom_Å3": {"HSE06": 11.56, "DD-r²SCAN": 11.42, "r²SCAN": 11.53}, "bulk_modulus_GPa": {"HSE06": 209, "DD-r²SCAN": 202, "r²SCAN": 195}, "elastic_constants_in_HSE06_GPa": {"C11": 358, "C12": 180, "C13": 107, "C15": 45, "C22": 421, "C23": 174, "C25": -9, "C33": 305, "C35": 2, "C44": 97, "C46": -11, "C55": 101, "C66": 141}, "band_gap_eV": {"HSE06": 5.72, "DD-r²SCAN": 6.59, "r²SCAN": 4.59}, "gap_under_pressure_meV_per_GPa": {"HSE06": 0.4, "DD-r²SCAN": 7.8, "r²SCAN": 5.4}, "dipole_to_add_per_unit_charge_for_the_conduction_band_in_HSE06_eV": [0.9, 1.7, -2.1, 0.0, -2.7, 0.0]}, "states": [{"charge": 3, "net_spin_μB": 0, "structure_in_HSE06": {"point_group_within_0.1_Å": "1", "in_words": "One Ba has 1 O at 2.27 Å, 4 O at 2.45 to 2.69 Å, 1 N at 2.81 Å, 2 O at 2.86 to 2.88 Å and 1 O at 3.06 Å, and lies 0.95 Å from a site of Hf, which in the perfect crystal has 7 neighbours at a mean 2.15 Å. One N lies between the sites, with 2 O at 1.24 to 1.25 Å and 1 Hf at 2.28 Å. A site of O, which in the perfect crystal has 3 neighbours at a mean 2.08 Å, is empty, with 1 Ba at 1.27 Å and 2 Hf at 2.39 to 2.41 Å from its middle. The host's other largest moves are O by 0.58 Å, O by 0.44 Å, O by 0.36 Å and Hf by 0.35 Å.", "nearest_atoms_Å": ["Ba -0.44 -0.74 -0.51", "N -0.27 1.84 0.59", "O 0.15 1.68 -0.56", "O 0.05 0.95 1.42", "O -1.88 -1.69 -1.99", "Hf -1.64 2.32 2.35", "Hf 2.08 -2.84 -0.96", "Hf 1.71 -0.43 2.00", "O -2.25 -1.68 0.85", "O 1.05 -1.78 -2.49", "O 0.23 -1.73 2.31", "O 0.14 -3.50 -0.98", "O -2.05 1.08 -2.06"]}, "Bader_charges_and_volumes_in_HSE06": "Ba +1.56 e and 20.8 Å³; N +0.56 e and 6.5 Å³; the perfect host's Hf +2.77 e and 9.8 Å³; the perfect host's O -1.39 e and 12.5 Å³", "elastic_dipole_eV": {"HSE06": [21.0, 32.3, 23.8, 7.0, 3.8, -4.3], "DD-r²SCAN": [20.1, 33.7, 21.6, 7.7, 4.0, -4.5], "r²SCAN": [19.7, 33.4, 21.1, 7.3, 4.2, -4.8]}, "relaxation_volume_Å3": {"HSE06": 17.7, "DD-r²SCAN": 16.3, "r²SCAN": 16.7}, "relaxation_volume_with_the_Fermi_level_at_the_conduction_band_Å3": {"HSE06": 17.9, "DD-r²SCAN": 20.1, "r²SCAN": 19.3}, "slopes_of_the_formation_energy": {"meV_per_%_of_biaxial_strain": {"(0 0 1)": {"HSE06": -302, "DD-r²SCAN": -321, "r²SCAN": -316}}, "meV_per_%_of_strain_under_uniaxial_stress": {"[1 0 0]": {"HSE06": -38, "DD-r²SCAN": -29, "r²SCAN": -25}}}}, {"charge": 2, "net_spin_μB": 1, "structure_in_HSE06": {"point_group_within_0.04_Å": "1", "in_words": "One Ba has 1 O at 2.29 Å, 3 O at 2.45 to 2.54 Å, 3 O at 2.73 to 2.93 Å and 1 N at 2.84 Å, and lies 0.87 Å from a site of Hf, which in the perfect crystal has 7 neighbours at a mean 2.15 Å. One N lies between the sites, with 2 O at 1.33 to 1.35 Å and 1 Hf at 2.27 Å. A site of O, which in the perfect crystal has 3 neighbours at a mean 2.08 Å, is empty, with 1 Ba at 1.32 Å and 2 Hf at 2.37 to 2.39 Å from its middle. The host's other largest moves are O by 0.44 Å, O by 0.39 Å, O by 0.38 Å and O by 0.34 Å. The largest moments, in μB, are 0.54 on N, 0.15 on O and 0.15 on O.", "nearest_atoms_Å": ["Ba -0.51 -0.73 -0.51", "N -0.16 1.88 0.57", "O 0.18 1.61 -0.69", "O -0.01 0.84 1.42", "O 2.68 -1.59 0.69", "Hf -1.60 2.21 2.28", "O -1.94 -1.75 -1.99", "Hf 2.02 -2.88 -0.93", "Hf 1.62 -0.44 2.01", "O -2.30 -1.75 0.86", "O 1.01 -1.83 -2.47", "O 0.10 -3.56 -0.97", "O -2.13 1.02 -2.06"]}, "Bader_charges_and_volumes_in_HSE06": "Ba +1.56 e and 20.7 Å³; N +0.21 e and 7.6 Å³", "elastic_dipole_eV": {"HSE06": [21.3, 27.3, 18.2, 6.1, 4.4, -1.4], "DD-r²SCAN": [21.2, 28.5, 17.3, 6.8, 4.4, -1.5], "r²SCAN": [21.0, 27.7, 17.3, 6.4, 4.4, -1.6]}, "relaxation_volume_Å3": {"HSE06": 15.2, "DD-r²SCAN": 14.6, "r²SCAN": 15.2}, "relaxation_volume_with_the_Fermi_level_at_the_conduction_band_Å3": {"HSE06": 15.3, "DD-r²SCAN": 17.1, "r²SCAN": 17.0}, "slopes_of_the_formation_energy": {"meV_per_%_of_biaxial_strain": {"(0 0 1)": {"HSE06": -304, "DD-r²SCAN": -319, "r²SCAN": -309}}, "meV_per_%_of_strain_under_uniaxial_stress": {"[1 0 0]": {"HSE06": -63, "DD-r²SCAN": -63, "r²SCAN": -64}}}}, {"charge": -1, "net_spin_μB": 0, "structure_in_HSE06": {"point_group_within_0.1_Å": "1", "in_words": "One Ba has 4 O at 2.35 to 2.58 Å, 1 N at 2.69 Å, 2 O at 2.73 to 2.86 Å, 1 O at 3.02 Å and 1 Hf at 3.25 Å, and lies 0.60 Å from a site of Hf, which in the perfect crystal has 7 neighbours at a mean 2.15 Å. One N lies between the sites, with 1 O at 1.48 Å and 2 Hf at 2.06 to 2.10 Å. A site of O, which in the perfect crystal has 3 neighbours at a mean 2.08 Å, is empty, with 1 Ba at 1.51 Å and 2 Hf at 2.34 to 2.40 Å from its middle. The host's other largest moves are Hf by 0.35 Å, O by 0.34 Å, O by 0.33 Å and O by 0.31 Å.", "nearest_atoms_Å": ["Ba 1.24 0.53 0.36", "N -1.21 -0.34 -0.35", "O -2.45 -0.52 -1.12", "Hf -1.22 -1.97 0.92", "Hf -0.75 0.51 -2.21", "O 0.53 2.69 0.97", "O 2.56 -0.79 1.86", "O 0.90 1.53 -1.94", "O 2.95 -0.83 -1.00", "O -0.32 -0.95 2.48", "O 2.88 1.98 2.00", "O 3.35 2.03 -0.83"]}, "Bader_charges_and_volumes_in_HSE06": "Ba +1.56 e and 20.2 Å³; N -1.02 e and 11.5 Å³", "elastic_dipole_eV": {"HSE06": [26.0, 31.0, 23.9, -2.6, 2.9, -5.2], "DD-r²SCAN": [26.2, 32.0, 24.1, -2.8, 3.4, -5.1], "r²SCAN": [25.8, 31.0, 23.5, -2.5, 3.5, -5.0]}, "relaxation_volume_Å3": {"HSE06": 19.3, "DD-r²SCAN": 19.5, "r²SCAN": 19.8}, "relaxation_volume_with_the_Fermi_level_at_the_conduction_band_Å3": {"HSE06": 19.2, "DD-r²SCAN": 18.2, "r²SCAN": 18.9}, "slopes_of_the_formation_energy": {"meV_per_%_of_biaxial_strain": {"(0 0 1)": {"HSE06": -339, "DD-r²SCAN": -342, "r²SCAN": -333}}, "meV_per_%_of_strain_under_uniaxial_stress": {"[1 0 0]": {"HSE06": -96, "DD-r²SCAN": -99, "r²SCAN": -97}}}}], "levels": [{"transition": "(+3/+2)", "above_the_valence_band_eV": {"HSE06": 1.27, "DD-r²SCAN": 1.5, "r²SCAN": 0.54}, "growth_of_its_distance_from_the_valence_band_meV_per_GPa": {"HSE06": -16, "DD-r²SCAN": -11, "r²SCAN": -9}, "growth_of_its_distance_from_the_conduction_band_meV_per_GPa": {"HSE06": 16, "DD-r²SCAN": 18, "r²SCAN": 15}}, {"transition": "(+2/-1)", "above_the_valence_band_eV": {"HSE06": 1.99, "DD-r²SCAN": 2.41, "r²SCAN": 1.19}, "growth_of_its_distance_from_the_valence_band_meV_per_GPa": {"HSE06": 9, "DD-r²SCAN": 10, "r²SCAN": 10}, "growth_of_its_distance_from_the_conduction_band_meV_per_GPa": {"HSE06": -8, "DD-r²SCAN": -2, "r²SCAN": -4}}], "agreement_of_the_methods": "Each of the defect's volumes and slopes has 3 methods. Of the 16 that aren't close to zero, they agree on every sign, and their range is a median 7% of the largest size. They agree on the order of the charges' volumes. With r²SCAN in a supercell of 288 sites with its own shape and k-point, the relaxation volume of the charge +3 is 16.1 Å³ against 16.7, which differs by 5% of the host's volume per atom. Its dipole's components change by up to 0.9 eV and its principal values by 1.0, of at most 37.2. With r²SCAN in a supercell of 288 sites with its own shape and k-point, the relaxation volume of the charge +2 is 15.0 Å³ against 15.2, which differs by 2% of the host's volume per atom. Its dipole's components change by up to 0.5 eV and its principal values by 0.4, of at most 30.8. With r²SCAN in a supercell of 288 sites with its own shape and k-point, the relaxation volume of the charge -1 is 20.2 Å³ against 19.8, which differs by 3% of the host's volume per atom. Its dipole's components change by up to 0.6 eV and its principal values by 0.6, of at most 35.3.", "series_in_HSE06": {"hydrostatic_pressure": {"volume_change_%": [-1.5, 0.0, 1.5], "pressure_GPa": [3.05, 0.0, -3.16], "band_gap_eV": [5.732, 5.718, 5.723], "charge_+3": {"change_in_formation_energy_meV": [316, 0, -366], "the_same_at_the_conduction_band_meV": [357, 0, -352], "mean_distance_from_Ba_to_its_3_nearest_O_Å": [2.399, 2.406, 2.416], "mean_distance_from_N_to_its_2_nearest_O_Å": [1.242, 1.243, 1.244]}, "charge_+2": {"change_in_formation_energy_meV": [286, 0, -308], "the_same_at_the_conduction_band_meV": [313, 0, -299], "mean_distance_from_Ba_to_its_4_nearest_O_Å": [2.425, 2.436, 2.448], "mean_distance_from_N_to_its_2_nearest_O_Å": [1.338, 1.339, 1.34]}, "charge_-1": {"change_in_formation_energy_meV": [371, 0, -384], "mean_distance_from_Ba_to_its_4_nearest_O_Å": [2.46, 2.466, 2.474], "mean_distance_from_N_to_its_1_nearest_O_Å": [1.478, 1.481, 1.484]}, "(+3/+2)_above_the_valence_band_eV": [1.241, 1.272, 1.329], "(+2/-1)_above_the_valence_band_eV": [2.022, 1.993, 1.968]}, "biaxial_strain_on_(0 0 1)": {"strain_%": [-2.0, -1.0, 0.0, 1.0, 2.0], "stress_GPa": [-8.91, -4.41, 0.0, 4.24, 8.28], "volume_change_per_unit_strain": 1.08, "band_gap_eV": [5.882, 5.782, 5.718, 5.67, 5.63], "rise_of_the_valence_top_beyond_its_mean_slope_meV": [-37, -8, 0, -7, -28], "charge_+3": {"change_in_formation_energy_meV": [447, 263, 0, -326, -710], "the_same_at_the_conduction_band_meV": [938, 454, 0, -470, -975], "mean_distance_from_Ba_to_its_3_nearest_O_Å": [2.38, 2.392, 2.406, 2.422, 2.439], "mean_distance_from_N_to_its_2_nearest_O_Å": [1.243, 1.243, 1.243, 1.243, 1.243]}, "charge_+2": {"change_in_formation_energy_meV": [487, 275, 0, -323, -685], "the_same_at_the_conduction_band_meV": [814, 403, 0, -420, -862], "mean_distance_from_Ba_to_its_4_nearest_O_Å": [2.416, 2.425, 2.436, 2.448, 2.462], "mean_distance_from_N_to_its_2_nearest_O_Å": [1.336, 1.338, 1.339, 1.34, 1.34]}, "charge_-1": {"change_in_formation_energy_meV": [703, 343, 0, -337, -673], "mean_distance_from_Ba_to_its_4_nearest_O_Å": [2.436, 2.451, 2.466, 2.48, 2.496], "mean_distance_from_N_to_its_1_nearest_O_Å": [1.471, 1.476, 1.481, 1.486, 1.489]}, "(+3/+2)_above_the_valence_band_eV": [1.311, 1.284, 1.272, 1.274, 1.296], "(+2/-1)_above_the_valence_band_eV": [2.065, 2.016, 1.993, 1.989, 1.998]}, "uniaxial_stress_along_[1 0 0]": {"strain_%": [-1.0, 0.0, 1.0], "stress_GPa": [-2.48, 0.0, 2.59], "volume_change_per_unit_strain": 0.49, "band_gap_eV": [5.737, 5.718, 5.7], "charge_+3": {"change_in_formation_energy_meV": [17, 0, -53], "the_same_at_the_conduction_band_meV": [73, 0, -108], "mean_distance_from_Ba_to_its_3_nearest_O_Å": [2.409, 2.406, 2.406], "mean_distance_from_N_to_its_2_nearest_O_Å": [1.241, 1.243, 1.248]}, "charge_+2": {"change_in_formation_energy_meV": [56, 0, -73], "the_same_at_the_conduction_band_meV": [94, 0, -110], "mean_distance_from_Ba_to_its_4_nearest_O_Å": [2.434, 2.436, 2.439], "mean_distance_from_N_to_its_2_nearest_O_Å": [1.338, 1.339, 1.34]}, "charge_-1": {"change_in_formation_energy_meV": [87, 0, -106], "mean_distance_from_Ba_to_its_4_nearest_O_Å": [2.468, 2.466, 2.465], "mean_distance_from_N_to_its_1_nearest_O_Å": [1.48, 1.481, 1.482]}, "(+3/+2)_above_the_valence_band_eV": [1.311, 1.272, 1.251], "(+2/-1)_above_the_valence_band_eV": [2.004, 1.993, 1.983]}}, "run_times": ["HSE06 relaxation and search for lower states of the perfect supercell, in the DFT code (144 atoms): 42 s on one H200.", "HSE06 relaxation and search for lower states, in the DFT code, 3 runs (144 atoms): 45 to 55 s each on one H100.", "HSE06 relaxations and searches for lower states under strain of the perfect supercell, in the DFT code, 2 runs (144 atoms): 76 to 92 s each on one H200.", "HSE06 relaxations and searches for lower states under strain of the perfect supercell, in the DFT code (144 atoms): 138 s on one H100.", "HSE06 relaxations and searches for lower states under strain, in the DFT code, 3 runs (144 atoms): 289 to 309 s each on one H100.", "DD-r²SCAN relaxation and search for lower states of the perfect supercell, in the DFT code (144 atoms): 56 s on one H200.", "DD-r²SCAN relaxation and search for lower states, in the DFT code, 3 runs (144 atoms): 57 to 65 s each on one H100.", "r²SCAN relaxation and search for lower states of the perfect supercell, in the DFT code (144 atoms): 178 s on 16 vCPUs (AMD EPYC).", "r²SCAN relaxation and search for lower states, in the DFT code, 3 runs (144 atoms): 294 to 568 s each on 16 vCPUs (AMD EPYC 9755, Intel Xeon 6975P-C, Intel Xeon Platinum 8488C).", "r²SCAN relaxation and search for lower states of the perfect supercell, in the DFT code (288 atoms): 369 s on 32 vCPUs (AMD EPYC).", "r²SCAN relaxation and search for lower states, in the DFT code, 3 runs (288 atoms): 958 to 1,548 s each on 32 vCPUs (AMD EPYC 9755)."]}